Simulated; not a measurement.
{"title": "V dissolved in ZrN", "series": ["Guests in ZrN, between the sites", "Guests in ZrN, on the Zr site", "V in conducting nitrides, between the sites", "V in conducting nitrides, on a metal's site"], "method": "Plane-wave PAW DFT in our DFT code, in a neutral periodic cell of the ideal crystal, of fixed size, at 0 K, with no zero-point energy or spin–orbit coupling. The learned potential PET-OMat-S 1.0 proposed starting structures, and gives none of the values. r²SCAN relaxed them with quicker settings: a 2×2×2 k-mesh, a smearing of 0.2 eV, coarser grids, larger cores for a host's late metals, and plane waves that fade out around 390 eV. r²SCAN's energies are single points at those structures, on a 6×6×6 mesh (interpolated from a coarser one) with that cutoff at 510 eV and a search for lower electronic and magnetic states, and are extrapolated from a smearing of 0.1 eV to none. PBEsol, RPBE and optB86b-vdW gave single points on the coarse mesh, with spin only where r²SCAN has moments and with those structures stretched to each one's own lattice, and take r²SCAN's correction for the mesh.", "definitions": "A solution energy is that of putting one guest atom in the crystal, and is positive where that costs energy. The guest comes from body-centred cubic V. A removed host atom goes to a reservoir at either of two limits. Each is where the host meets that pure element (hexagonal close-packed Zr; N₂ gas) or, if that comes first, where the other element's vacancies cost nothing. Each method has its own limits, which are named as in r²SCAN. These are outer bounds, which ignore antisites, the host's other compounds and any that the guest would form. A relaxation volume is by how much the defect would swell a free crystal, from the cell's pressure. The strain energy is roughly what that swelling would take off the solution energy, and hasn't been taken off. A route's highest saddle includes the making of any vacancy, and so is its activation energy in equilibrium, along its easiest direction. Routes and sites that aren't listed aren't compared, and may be lower.", "known_errors": "These solution energies haven't been checked against measurements. Interstitials' barriers in compounds haven't been checked against measurements. In tests, a final mesh 1.6 times as dense moved 9 solution energies by 0.03 eV on average (0.9% of their size, and 0.06 eV at most). Cells of twice the size moved 15 solution energies by 0.05 eV on average (1.4% of their size, and 0.19 eV at most). VASP in our DFT code's place moved 9 solution energies by 0.01 eV on average (0.3% of their size, and 0.03 eV at most).", "host": {"name": "ZrN", "structure": "rock salt", "space_group": "Fm-3m (225)", "r²SCAN lattice constants, Å": [4.586, 4.586, 4.586], "r²SCAN bulk modulus, GPa": 262, "supercell": "128 sites, at least 12.97 Å from their images", "formation energy, eV per atom": {"r²SCAN": -1.94, "PBEsol": -1.94, "RPBE": -1.54, "optB86b-vdW": -1.95}, "r²SCAN mean Bader charges, e": {"Zr": 1.98, "N": -1.98}, "r²SCAN chemical potentials, in eV from the pure elements'": {"Zr-rich (where N vacancies cost nothing)": {"Zr": -0.4, "N": -3.48}, "N-rich (where Zr vacancies cost nothing)": {"Zr": -2.62, "N": -1.26}}}, "sites": {"on the Zr site": {"solution energy, eV": {"against pure Zr": {"r²SCAN": 1.55, "PBEsol": 2.23, "RPBE": 1.88, "optB86b-vdW": 2.13}, "Zr-rich (where N vacancies cost nothing)": {"r²SCAN": 1.15, "PBEsol": 1.76, "RPBE": 1.43, "optB86b-vdW": 1.74}, "N-rich (where Zr vacancies cost nothing)": {"r²SCAN": -1.07, "PBEsol": -1.21, "RPBE": -0.54, "optB86b-vdW": -1.08}}, "agreement": "r²SCAN, PBEsol, RPBE and optB86b-vdW put its value against pure Zr from 1.55 to 2.23 eV, a spread of 44% of r²SCAN's value.", "in r²SCAN": {"guest's nearest atoms' distances, Å": {"N": [2.26, 2.26, 2.26, 2.26, 2.26, 2.26]}, "guest's Bader charge, e": 1.44, "guest's Bader volume, Å³": 9.6, "guest's moment, μB": 2.01, "relaxation volume, Å³": -4.1, "those distances in the perfect crystal, Å": {"N": [2.29, 2.29, 2.29, 2.29, 2.29, 2.29]}, "guest's distance from the site, Å": 0.0, "largest move of a host atom, Å": 0.03, "strain energy of the fixed cell, eV": 0.01, "atoms around the guest (x y z from it, Å)": "N 2.26 0.00 0.00; N 0.00 2.26 0.00; N 0.00 0.00 -2.26; N -2.26 0.00 0.00; N 0.00 0.00 2.26; N 0.00 -2.26 0.00; Zr 0.00 2.27 -2.27; Zr 2.27 0.00 -2.27; Zr -2.27 2.27 0.00; Zr 2.27 2.27 0.00; Zr 2.27 -2.27 0.00; Zr -2.27 0.00 2.27; Zr -2.27 0.00 -2.27; Zr 0.00 -2.28 2.27; Zr 0.00 2.27 2.28; Zr 2.27 0.00 2.28; Zr 0.00 -2.28 -2.27; Zr -2.28 -2.28 0.00"}}, "added, as an interstitial": {"solution energy, eV": {"r²SCAN": 7.78, "PBEsol": 7.69, "RPBE": 7.5, "optB86b-vdW": 7.61}, "agreement": "r²SCAN, PBEsol, RPBE and optB86b-vdW put it from 7.50 to 7.78 eV, a spread of 4% of r²SCAN's value.", "in r²SCAN": {"form": "The guest lies off the sites, 1.19 Å from the nearest. Empty or shared site: Zr (1.2 Å from the guest). An atom of Zr lies off the sites, 2.07 Å from the guest.", "guest's nearest atoms' distances, Å": {"N": [1.96, 1.96, 1.96], "Zr": [2.07, 2.54, 2.55, 2.55]}, "guest's Bader charge, e": 0.81, "guest's Bader volume, Å³": 9.3, "guest's moment, μB": 0.0, "relaxation volume, Å³": 18.8, "atoms around the guest (x y z from it, Å)": "N -1.76 0.62 0.62; N 0.62 -1.76 0.62; N 0.62 0.62 -1.76; Zr 1.20 1.19 1.19; Zr -1.73 -1.73 0.69; Zr -1.73 0.70 -1.73; Zr 0.70 -1.73 -1.73; N -1.65 -1.66 -1.66; N 0.72 0.72 3.20; N 0.72 3.21 0.72; N 3.21 0.72 0.71; Zr -1.57 0.68 2.95; Zr -1.57 2.95 0.68; Zr 0.69 -1.58 2.95; Zr 0.69 2.95 -1.58; Zr 2.95 -1.58 0.68; Zr 2.95 0.68 -1.58", "strain energy of the fixed cell, eV": 0.19}}}, "compared": {"Zr-rich (where N vacancies cost nothing)": {"lowest of these sites": {"r²SCAN": "Zr site", "PBEsol": "Zr site", "RPBE": "Zr site", "optB86b-vdW": "Zr site"}, "each route's highest saddle over the guest on its lowest site, eV": {"as an interstitial": {"r²SCAN": 7.37, "PBEsol": 6.65, "RPBE": 6.75, "optB86b-vdW": 6.59}}}, "N-rich (where Zr vacancies cost nothing)": {"lowest of these sites": {"r²SCAN": "Zr site", "PBEsol": "Zr site", "RPBE": "Zr site", "optB86b-vdW": "Zr site"}, "each route's highest saddle over the guest on its lowest site, eV": {"as an interstitial": {"r²SCAN": 9.58, "PBEsol": 9.62, "RPBE": 8.72, "optB86b-vdW": 9.4}}}}, "run_times": ["r²SCAN relaxation of the perfect supercell, in our DFT code (128 atoms): 57 s on 16 vCPUs (AMD EPYC).", "r²SCAN single points at the full cutoff, on the fine mesh with a search for lower electronic states, and on the coarse mesh, in our DFT code (128 atoms): 1,172 s on 16 vCPUs (Intel Xeon).", "single points in PBEsol, RPBE, optB86b-vdW, in our DFT code (128 atoms): 121 s on 8 vCPUs (AMD EPYC).", "relaxations of a reference crystal or molecule in each functional, in our DFT code, 8 runs (1 to 2 atoms): 6 to 15 s each on 8 vCPUs (AMD EPYC).", "a search for single sites' forms with the learned potential PET-OMat-S 1.0, which only proposes structures (128 atoms): 56 s on 4 vCPUs (Intel Xeon).", "r²SCAN relaxations of one site, in our DFT code (128 atoms): 366 s on 8 vCPUs (Intel Xeon 6975P-C).", "r²SCAN single points at the full cutoff, on the fine mesh with a search for lower electronic states, and on the coarse mesh, in our DFT code, 4 runs (128 to 129 atoms): 38 to 47 s each on one H100.", "single points in PBEsol, RPBE, optB86b-vdW, in our DFT code, 2 runs (128 to 129 atoms): 21 to 27 s each on one H100.", "a search for forms and paths with the learned potential PET-OMat-S 1.0, which only proposes structures (129 atoms): 605 s on 8 vCPUs (Intel Xeon).", "a stretch of the search for the lowest path, which is many r²SCAN relaxations and elastic bands, in our DFT code (129 atoms): 169 s on one H100."]}